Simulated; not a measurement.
{"series": "Adsorption of single atoms on bare monoclinic HfO₂(-111)", "what_changes": "the element", "about": "These values are gathered from the members' own records, and the series may have further members that aren't given here. A pair of members is compared in the methods that have both. The methods disagree on it if two put it in opposite orders, each by more than any stated margin, and it's otherwise too close to tell if one is within that margin. Signs are counted likewise. A percentage is null where the mean size is within the margin. Agreement between methods doesn't show that they're right.", "quantities": [{"quantity": "adsorption energy, in eV", "methods_and_checks": ["Plane-wave PAW DFT, with one adsorbate in a periodic slab's cell. A learned potential proposed the poses, r²SCAN+rVV10 relaxed the best, and the other functionals took its lowest structure, which they relaxed again on metals and left as it was elsewhere, so another form may be lower in them. Each value is for the lowest structure found in which the adsorbate stays whole, counted from the clean slab and the free adsorbate, and is negative for binding. A member that reacted in every start, or in effect in its lowest structure, is missing. Reactions weren't searched for and no barrier was calculated, so a member with no remark on a lower product may be only metastable too. Members can also differ in their cell, as each one's coverage shows, and unlike surfaces in their slab's thickness and in how fully they're ended."], "members": [{"member": "H", "note": "0.8 per nm²; H bonded to the surface's O at 0.96 Å; its class is unchecked against measurements", "r²SCAN+rVV10": -1.28, "rev-vdW-DF2": -1.32, "RPBE-D3": -1.15, "HSE06-D3": -1.22, "ωB97M-V": -1.13}, {"member": "N", "note": "0.8 per nm²; N bonded to the surface's Hf at 2.07 Å, with 1 Hf–O bond of the slab opened; its class is unchecked against measurements", "r²SCAN+rVV10": -1.96, "rev-vdW-DF2": -2.31, "RPBE-D3": -2.12, "HSE06-D3": -2.05, "ωB97M-V": -1.81}, {"member": "O", "note": "0.8 per nm²; O bonded to the surface's Hf at 2.18 Å; its class is unchecked against measurements", "r²SCAN+rVV10": -2.71, "rev-vdW-DF2": -2.94, "RPBE-D3": -2.47, "HSE06-D3": -2.49, "ωB97M-V": -2.55}, {"member": "F", "note": "0.8 per nm²; F bonded to the surface's Hf at 2.04 Å; its class is unchecked against measurements", "r²SCAN+rVV10": -3.22, "rev-vdW-DF2": -3.19, "RPBE-D3": -2.83, "HSE06-D3": -2.85, "ωB97M-V": -3.03}, {"member": "S", "note": "0.8 per nm²; S bonded to the surface's Hf at 2.60 Å; its class is unchecked against measurements", "r²SCAN+rVV10": -2.68, "rev-vdW-DF2": -2.64, "RPBE-D3": -2.32, "HSE06-D3": -2.76, "ωB97M-V": -2.58}, {"member": "Cl", "note": "0.8 per nm²; Cl bonded to the surface's Hf at 2.53 Å; its class is unchecked against measurements", "r²SCAN+rVV10": -1.74, "rev-vdW-DF2": -1.5, "RPBE-D3": -1.31, "HSE06-D3": -1.58, "ωB97M-V": -1.51}, {"member": "Br", "note": "0.8 per nm²; Br bonded to the surface's Hf at 2.83 Å; its class is unchecked against measurements", "r²SCAN+rVV10": -1.3, "rev-vdW-DF2": -1.18, "RPBE-D3": -0.96, "HSE06-D3": -1.19, "ωB97M-V": -0.87}], "agreement": {"margin": 0.05, "all methods": {"on_each_member's_sign": {"agree": 7, "disagree": 0}, "on_each_pair's_order": {"agree": 19, "disagree": 1, "too_close_to_tell": 1}}, "rev-vdW-DF2 against r²SCAN+rVV10": {"on_each_member's_sign": {"agree": 7, "disagree": 0}, "on_each_pair's_order": {"agree": 19, "disagree": 0, "too_close_to_tell": 2}, "mean_difference": -0.0271, "mean_absolute_difference_as_percent_of_the_mean_size": 7.1, "mean_absolute_difference_in_changes_between_members_as_percent_of_their_mean_size": 26.6}, "RPBE-D3 against r²SCAN+rVV10": {"on_each_member's_sign": {"agree": 7, "disagree": 0}, "on_each_pair's_order": {"agree": 19, "disagree": 0, "too_close_to_tell": 2}, "mean_difference": 0.247, "mean_absolute_difference_as_percent_of_the_mean_size": 13.8, "mean_absolute_difference_in_changes_between_members_as_percent_of_their_mean_size": 25.2}, "HSE06-D3 against r²SCAN+rVV10": {"on_each_member's_sign": {"agree": 7, "disagree": 0}, "on_each_pair's_order": {"agree": 19, "disagree": 0, "too_close_to_tell": 2}, "mean_difference": 0.107, "mean_absolute_difference_as_percent_of_the_mean_size": 7.3, "mean_absolute_difference_in_changes_between_members_as_percent_of_their_mean_size": 21.7}, "ωB97M-V against r²SCAN+rVV10": {"on_each_member's_sign": {"agree": 7, "disagree": 0}, "on_each_pair's_order": {"agree": 19, "disagree": 0, "too_close_to_tell": 2}, "mean_difference": 0.201, "mean_absolute_difference_as_percent_of_the_mean_size": 9.5, "mean_absolute_difference_in_changes_between_members_as_percent_of_their_mean_size": 12.4}}}]}